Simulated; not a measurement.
{"formula": "ScRuAs", "space_group": "Ima2", "property": "orbital make-up of the electronic states", "method": {"name": "r²SCAN, with Löwdin's projections of the states", "program": "our DFT code", "known_error": "In our tests on 61 crystals, our DFT code and VASP agreed within 0.05 eV on a centre and 1 point on a share nine times in ten, but another choice of orbitals often changes a share by 10 to 60% of itself, and typically moves a centre by 0.1 eV, or by 0.3 for an early metal's d and 0.7 for a metal's p."}, "notes": ["Our DFT code projects the states on free atoms' orbitals, made orthogonal by Löwdin's method, and our own script averages over energy, so counts and shares are approximate.", "A shell's centre is the mean energy of the middle 80% of its filled states, over all its element's atoms, and its marks are the means around their 10% and 90% points. Its count includes its share of the bonds, so a formally empty shell has one too.", "Energies are from the Fermi level, and states are counted down to −12 eV, or −17 for Sc 3d, As 4s and As 4p. A shell may have gaps between its marks, so its centre is a mean and needn't be a level. Weight in a distant band can pull a mark far out, and the centre too.", "Densities of states are of both spins, and are converged to about 5%, except beside narrow peaks and in dips. Those at the Fermi level are averaged over about 0.1 eV, so beside a steep edge they take in its tail.", "The rest of the states lies in shells that aren't named, such as most elements' outer s, or in no orbital, as between the atoms. Most metals' empty p shells aren't projected on, so their neighbours' counts and shares take in part of that weight.", "The d shell of Sc is wide enough to take in part of the neighbours' states, so its weight in the filled states and at the Fermi level can be too high."], "structure": {"cell": {"a": 7.489, "b": 11.56, "c": 6.7}, "sites": [["Sc", "4b", 0.25, 0.0014, 0], ["Sc", "4b", 0.25, 0.214, 0.372], ["Sc", "4b", 0.25, 0.697, 0.8906], ["Ru", "4a", 0, 0, 0.3459], ["Ru", "8c", 0.0207, 0.6222, 0.2113], ["As", "4b", 0.25, 0.0182, 0.5921], ["As", "8c", 0.0015, 0.6668, 0.5887]], "relaxed_in": "r²SCAN", "starting_structure": "a guess, made by putting other elements into another crystal's structure, and relaxing or resizing it with learned potentials"}, "values": {"filled_shells": {"Sc 3d": {"electrons_per_atom": 1.9, "centre_eV": -2.72, "lower_mark_eV": -7.3, "upper_mark_eV": -0.8}, "Ru 4d": {"electrons_per_atom": 7.4, "centre_eV": -2.47, "lower_mark_eV": -5.1, "upper_mark_eV": -0.9}, "As 4s": {"electrons_per_atom": 1.5, "centre_eV": -12.28, "lower_mark_eV": -13.0, "upper_mark_eV": -9.8}, "As 4p": {"electrons_per_atom": 3.7, "centre_eV": -4.5, "lower_mark_eV": -6.2, "upper_mark_eV": -1.8}}, "states_at_the_fermi_level_per_eV_per_atom": 0.34, "mean_states_per_eV_per_atom_in_ranges_from_the_fermi_level": {"−1.5 to 0 eV": 0.65, "−0.3 to 0 eV": 0.39, "0 to 0.3 eV": 0.31, "0 to 1.5 eV": 0.56}, "shares_at_the_fermi_level_percent": {"Ru 4d": 48, "Sc 3d": 33, "As 4p": 10, "As 4s": 1, "the rest": 7}, "states_at_the_fermi_level_per_eV_per_atom_of_its_element": {"Sc 3d": 0.34, "Ru 4d": 0.49, "As 4s": 0.01, "As 4p": 0.11}}, "ground_state": {"method": "r²SCAN", "program": "our DFT code", "energy_above_hull_meV_per_atom": 0, "magnetic_order": "none"}, "notes_on_the_results": {"notes": ["Within 1.5 eV of the Fermi level the density of states, per eV and atom and averaged over about 0.1 eV, is highest (1.31) at −1.40 eV. It stays above half of that from −2.88 to −0.93 eV, which reaches beyond those 1.5 eV. Within 1.5 eV of the Fermi level it is lowest (0.26) at +0.35 eV."]}, "run_times": {"this_property": ["Our DFT code, r²SCAN single point with density of states (18 atoms, 6×6×6 k-mesh, 12×12×12 k-mesh for the density of states): 3.6 min on 16 vCPUs (Intel Xeon)."]}}